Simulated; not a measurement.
{"formula": "FrSbBrF3", "space_group": "P-1", "property": "orbital make-up of the electronic states", "method": {"name": "r²SCAN, with Löwdin's projections of the states", "program": "our DFT code", "known_error": "In our tests on 61 crystals, our DFT code and VASP agreed within 0.05 eV on a centre and 1 point on a share nine times in ten, but another choice of orbitals often changes a share by 10 to 60% of itself, and typically moves a centre by 0.1 eV, or by 0.3 for an early metal's d and 0.7 for a metal's p."}, "notes": ["Our DFT code projects the states on free atoms' orbitals, made orthogonal by Löwdin's method, and our own script averages over energy, so counts and shares are approximate.", "A shell's centre is the mean energy of the middle 80% of its filled states, over all its element's atoms, and its marks are the means around their 10% and 90% points. Its count includes its share of the bonds, so a formally empty shell has one too.", "What a shell has below the lowest energy that is counted, as in the 2s bands of N, O and F, is left out, so its count can be short.", "Energies are from the valence-band top, and states are counted down to −12 eV, or −17 for Sb 5s. A shell may have gaps between its marks, so its centre is a mean and needn't be a level. Weight in a distant band can pull a mark far out, and the centre too.", "The shares of the highest filled and the lowest empty state are means over any states that are degenerate with them. Those within 0.3 eV can differ, since a flatter band nearby can outweigh that state.", "The rest of the states lies in shells that aren't named, such as most elements' outer s, or in no orbital, as between the atoms. Most metals' empty p shells aren't projected on, so their neighbours' counts and shares take in part of that weight.", "These states are calculated without spin–orbit coupling, which would split Br 4p and Sb 5p.", "The remaining notes are on the crystal's structure and ground state.", "Nearly all the compounds of Fr from which the hull is built are copies of like elements' compounds, so a missing competing phase is likelier than usual.", "The gap of a halide in r²SCAN is typically 25 to 35% too narrow, by our tests."], "structure": {"cell": {"a": 4.645, "b": 8.194, "c": 9.372, "alpha": 111.96, "beta": 98.64, "gamma": 102.94}, "sites": [["Fr", "2i", 0.0071, 0.1759, 0.3442], ["Sb", "2i", 0.3238, 0.6422, 0.2013], ["Br", "2i", 0.4477, 0.2676, 0.0595], ["F", "2i", 0.2332, 0.2872, 0.7176], ["F", "2i", 0.311, 0.6097, 0.3994], ["F", "2i", 0.3868, 0.9077, 0.3198]], "relaxed_in": "r²SCAN", "starting_structure": "a guess, made by putting other elements into another crystal's structure, with its cell estimated from like compounds, by learned potentials and a fit to DFT's volumes"}, "values": {"filled_shells": {"Sb 5s": {"electrons_per_atom": 1.7, "centre_eV": -6.03, "lower_mark_eV": -8.8, "upper_mark_eV": -0.2}, "Sb 5p": {"electrons_per_atom": 1.3, "centre_eV": -3.86, "lower_mark_eV": -5.5, "upper_mark_eV": -0.6}, "Br 4p": {"electrons_per_atom": 5.6, "centre_eV": -0.79, "lower_mark_eV": -2.4, "upper_mark_eV": -0.1}, "F 2p": {"electrons_per_atom": 5.6, "centre_eV": -3.92, "lower_mark_eV": -6.1, "upper_mark_eV": -2.8}}, "shares_within_0.3_eV_of_the_valence_band_top_percent": {"Br 4p": 67, "Sb 5s": 15, "F 2p": 10, "Sb 5p": 6, "the rest": 2}, "shares_within_0.3_eV_of_the_conduction_band_bottom_percent": {"Sb 5p": 61, "F 2p": 10, "Br 4p": 6, "the rest": 23}, "shares_of_the_highest_filled_state_percent": {"Br 4p": 69, "Sb 5s": 15, "F 2p": 10, "Sb 5p": 5, "the rest": 1}, "shares_of_the_lowest_empty_state_percent": {"Sb 5p": 53, "F 2p": 10, "Br 4p": 2, "the rest": 36}}, "ground_state": {"method": "r²SCAN", "program": "our DFT code", "energy_above_hull_meV_per_atom": 0, "magnetic_order": "none"}, "run_times": {"this_property": ["Our DFT code, r²SCAN single point with density of states (12 atoms, 72 k-points, 728-point k-mesh for the density of states): 81 s on 16 vCPUs (Intel Xeon)."]}}